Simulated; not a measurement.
{"formula": "Sc2Pt4InGe", "space_group": "Amm2", "property": "orbital make-up of the electronic states", "method": {"name": "r²SCAN, with Löwdin's projections of the states", "program": "our DFT code", "known_error": "In our tests on 61 crystals, our DFT code and VASP agreed within 0.05 eV on a centre and 1 point on a share nine times in ten, but another choice of orbitals often changes a share by 10 to 60% of itself, and typically moves a centre by 0.1 eV, or by 0.3 for an early metal's d and 0.7 for a metal's p."}, "notes": ["Our DFT code projects the states on free atoms' orbitals, made orthogonal by Löwdin's method, and our own script averages over energy, so counts and shares are approximate.", "A shell's centre is the mean energy of the middle 80% of its filled states, over all its element's atoms, and its marks are the means around their 10% and 90% points. Its count includes its share of the bonds, so a formally empty shell has one too.", "Energies are from the Fermi level, and states are counted down to −12 eV, or −17 for Sc 3d, In 5s, In 5p, Ge 4s and Ge 4p. A shell may have gaps between its marks, so its centre is a mean and needn't be a level. Weight in a distant band can pull a mark far out, and the centre too.", "Densities of states are of both spins, and are converged to about 5%, except beside narrow peaks and in dips. Those at the Fermi level are averaged over about 0.1 eV, so beside a steep edge they take in its tail.", "The rest of the states lies in shells that aren't named, such as most elements' outer s, or in no orbital, as between the atoms. Most metals' empty p shells aren't projected on, so their neighbours' counts and shares take in part of that weight.", "The d shell of Sc is wide enough to take in part of the neighbours' states, so its weight in the filled states and at the Fermi level can be too high.", "These states are calculated without spin–orbit coupling, which would split In 5p and Pt 5d."], "structure": {"cell": {"a": 7.279, "b": 3.449, "c": 11.194}, "sites": [["Sc", "2a", 0, 0, 0], ["Sc", "2b", 0.5, 0, 0.0556], ["Pt", "4c", 0.2134, 0, 0.6452], ["Pt", "4c", 0.3079, 0, 0.4027], ["In", "2a", 0, 0, 0.2731], ["Ge", "2b", 0.5, 0, 0.7812]], "relaxed_in": "r²SCAN", "starting_structure": "a guess, made by putting other elements into a known structure and scaling its cell"}, "values": {"filled_shells": {"Sc 3d": {"electrons_per_atom": 1.8, "centre_eV": -2.71, "lower_mark_eV": -5.5, "upper_mark_eV": -0.4}, "Pt 5d": {"electrons_per_atom": 9.0, "centre_eV": -3.51, "lower_mark_eV": -5.2, "upper_mark_eV": -1.8}, "In 5s": {"electrons_per_atom": 1.2, "centre_eV": -6.36, "lower_mark_eV": -8.6, "upper_mark_eV": -1.4}, "In 5p": {"electrons_per_atom": 2.3, "centre_eV": -3.64, "lower_mark_eV": -6.9, "upper_mark_eV": -0.6}, "Ge 4s": {"electrons_per_atom": 1.5, "centre_eV": -9.22, "lower_mark_eV": -11.0, "upper_mark_eV": -2.2}, "Ge 4p": {"electrons_per_atom": 2.9, "centre_eV": -4.22, "lower_mark_eV": -6.7, "upper_mark_eV": -0.7}}, "states_at_the_fermi_level_per_eV_per_atom": 0.32, "mean_states_per_eV_per_atom_in_ranges_from_the_fermi_level": {"−1.5 to 0 eV": 0.45, "−0.3 to 0 eV": 0.35, "0 to 0.3 eV": 0.31, "0 to 1.5 eV": 0.42}, "shares_at_the_fermi_level_percent": {"Sc 3d": 31, "Pt 5d": 26, "In 5p": 16, "Ge 4p": 11, "In 5s": 1, "Ge 4s": 1, "the rest": 14}, "states_at_the_fermi_level_per_eV_per_atom_of_its_element": {"Sc 3d": 0.4, "Pt 5d": 0.17, "In 5s": 0.038, "In 5p": 0.41, "Ge 4s": 0.032, "Ge 4p": 0.28}}, "ground_state": {"method": "r²SCAN", "program": "our DFT code", "energy_above_hull_meV_per_atom": 77, "magnetic_order": "none"}, "notes_on_the_results": {"notes": ["Within 1.5 eV of the Fermi level the density of states, per eV and atom and averaged over about 0.1 eV, is highest (0.72) at the lower end of that range. Within 1.5 eV of the Fermi level it is lowest (0.29) at +0.70 eV."]}, "run_times": {"this_property": ["Our DFT code, r²SCAN single point with density of states (8 atoms, 605 k-points, 3,600-point k-mesh for the density of states): 63 s on 16 vCPUs (AMD EPYC)."]}}